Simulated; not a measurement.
{"series": "Interstitial H at the 1/2⟨110⟩ 60° dislocation in fcc elements", "what_changes": "the host", "about": "These values are gathered from the members' own records, and the series may have further members that aren't given here. A pair of members is compared in the methods that have both. The methods disagree on it if two put it in opposite orders, each by more than any stated margin, and it's otherwise too close to tell if one is within that margin. Signs are counted likewise. A percentage is null where the mean size is within the margin. Agreement between methods doesn't show that they're right.", "quantities": [{"quantity": "the binding energy at the best place found, in eV (positive for attraction)", "methods_and_checks": ["Plane-wave PAW DFT, on periodic arrays of dislocations 1 to 4 nm apart. PBEsol relaxed the structures, or RPBE those of Fe, Co and Ni, and the other methods are single points. This kind of calculation narrowly missed its check against measurements. r²SCAN gave 9 of 13 bindings within a factor of 1.5 (median error 18%), while H in Al, N in Fe, O in Ta and Ag in Al were 36 to 70% too weak. Differences between like cases had 13 of 16 signs right, but a median error of 53%, where 50% was allowed. That covers only the hosts Al, Fe, Ni, Cu, Ag, Ta and W."], "members": [{"member": "Al", "PBEsol": 0.18, "RPBE": 0.16}, {"member": "Cu", "PBEsol": 0.13, "r²SCAN": 0.13, "RPBE": 0.09}, {"member": "Rh"}, {"member": "Ir"}, {"member": "Pt"}, {"member": "Au", "r²SCAN": 0.13, "RPBE": 0.1}]}]}